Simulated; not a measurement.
{"series": "Competing phases: a (001) superlattice of rock-salt MgO and BeO, stress-free", "what_changes": "the number of planes of each", "about": "These values are gathered from the members' own records, and the series may have further members that aren't given here. A pair of members is compared in the methods that have both. The methods disagree on it if two put it in opposite orders, each by more than any stated margin, and it's otherwise too close to tell if one is within that margin. Signs are counted likewise. A percentage is null where the mean size is within the margin. Agreement between methods doesn't show that they're right.", "quantities": [{"quantity": "its energy over the compounds into which it could split, in meV per formula unit", "methods_and_checks": ["DFT in VASP at 0 K, in small ordered cells, from structures that the learned potential PET-MAD proposed. Each functional has its own relaxations, but for HSE06, which is on the r²SCAN+rVV10 structures. For such cells it has no check against measurements."], "members": [{"member": "7 and 1", "r²SCAN+rVV10": 150.7, "PBEsol": 144.4, "LDA": 150.4, "HSE06": 148.3}, {"member": "5 and 1", "r²SCAN+rVV10": 201.0, "PBEsol": 192.3, "LDA": 200.3, "HSE06": 197.7}, {"member": "3 and 1", "r²SCAN+rVV10": 300.2, "PBEsol": 287.3, "LDA": 299.6, "HSE06": 295.0}, {"member": "2 and 1", "note": "The rock-salt cell ends in another form in the LDA than in r²SCAN+rVV10 and PBEsol, so their values are for different structures, in which some distances differ by about 0.9 Å or more, even at one volume. From some starts the learned potential relaxed the rock-salt cell into another structure, which it put about 161 meV per formula unit lower, so that cell is probably only metastable. The functionals end in different forms of the rock-salt cell, whose framework's bonds number 60 in r²SCAN+rVV10, 60 in PBEsol and 64 in the LDA.", "r²SCAN+rVV10": 381.6, "PBEsol": 369.1, "LDA": 391.1, "HSE06": 370.0}, {"member": "4 and 2", "note": "From some starts the learned potential relaxed the rock-salt cell into another structure, which it put about 83 meV per formula unit lower, so that cell is probably only metastable.", "r²SCAN+rVV10": 261.1, "PBEsol": 244.5, "LDA": 253.1, "HSE06": 263.0}, {"member": "1 and 1", "note": "From one start PBEsol relaxed the rock-salt cell into another structure, 200 meV per formula unit lower.", "r²SCAN+rVV10": 483.3, "PBEsol": 471.0, "LDA": 505.7, "HSE06": 459.2}, {"member": "2 and 2", "note": "It has no value, as its own record explains."}], "agreement": {"margin": 1.5, "all methods": {"on_each_member's_sign": {"agree": 6, "disagree": 0}, "on_each_pair's_order": {"agree": 15, "disagree": 0}}, "PBEsol against r²SCAN+rVV10": {"on_each_member's_sign": {"agree": 6, "disagree": 0}, "on_each_pair's_order": {"agree": 15, "disagree": 0}, "mean_difference": -11.5, "mean_absolute_difference_as_percent_of_the_mean_size": 3.9, "mean_absolute_difference_in_changes_between_members_as_percent_of_their_mean_size": 2.9}, "LDA against r²SCAN+rVV10": {"on_each_member's_sign": {"agree": 6, "disagree": 0}, "on_each_pair's_order": {"agree": 15, "disagree": 0}, "mean_difference": 3.72, "mean_absolute_difference_as_percent_of_the_mean_size": 2.3, "mean_absolute_difference_in_changes_between_members_as_percent_of_their_mean_size": 8.2}, "HSE06 against r²SCAN+rVV10": {"on_each_member's_sign": {"agree": 6, "disagree": 0}, "on_each_pair's_order": {"agree": 15, "disagree": 0}, "mean_difference": -7.45, "mean_absolute_difference_as_percent_of_the_mean_size": 2.7, "mean_absolute_difference_in_changes_between_members_as_percent_of_their_mean_size": 7.1}}}]}